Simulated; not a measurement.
{"material": "R-3m Bi(01-12) on I4₁/a CaZnF₄(101)", "family": "metals on semiconductors and insulators", "design": {"substrate": "CaZnF4", "film": "Bi", "fit": 1}, "method": "One abrupt interface between two stoichiometric slabs in vacuum, at 0 K, with the film strained to the substrate. Each crystal was relaxed beforehand in r²SCAN+rVV10 in VASP. The learned potential PET-MAD ranked its faces and endings, and with D3 chose the arrangement, and but for a ferromagnet set the film's thinning and inner displacements and each slab's far face, which DFT holds as they are. r²SCAN+rVV10 in our DFT code (PAW, 480 eV, dipole correction) relaxed up to 6 Å on each side of the interface, and the same atoms of each slab alone, for up to three pairs of endings. The values are those of the pair with the highest work of separation less what its two cuts cost in the potential. Band edges are those of the unstrained bulk crystals in HSE06, plus any spin–orbit shift from r²SCAN in VASP, lined up by the atoms' potentials in each slab's middle, and followed to the interface along any field there.", "check_against_measurements": {"summary": "The barriers were compared with published measurements on 249 pairs, whatever face was measured and with a pair's two barriers related by its measured gap, and were 0.45 eV off for electrons and 0.53 for holes (root mean square), with the largest misses on wide gaps. Their differences between two substrates under one metal beat predicting none, though for electrons only narrowly without the gaps of over 5 eV, but those between two metals on one substrate didn't: they were 0.44 eV off against 0.38, though 70% of those measured at 0.2 eV or more had the right sign. The works were compared with those of 62 pairs, mostly from liquid drops on ceramics or glass and then raised by 28% (the median by which the solid metals' calculated surface energies exceed their liquids' measured surface tensions), and were 0.76 J/m² too high on average, most of all on nitrides, SiC and diamond, and their differences were worse than predicting none (1.04 against 0.54 J/m²). The dipole is unchecked. Where two metals' barriers were calculated to differ by 0.65 eV or more, the measured difference was typically a third of that, so a ranking of metals is the calculation's, and may not hold in real contacts. The 25 electron barriers that were calculated at 0.6 eV or less, with 1.5 eV or more for holes, were 0.5 eV too low on average. About a fifth of the library was added after this comparison: most of its magnets, ordered alloys and semimetals, every crystal of over 24 atoms, and those with Pr, Nd or a noble gas. Eleven electron barriers with those metals, seven of them Cr's, were then 0.77 eV off, or 0.43 without Cr on BN, which was 2.2 eV too low. Three more were stopped unfinished.", "properties": {"electron barrier": {"bar": "missed, with an error in a change of substrate of 0.63 eV, against a bar of 0.40 and 1.31 for predicting no change", "least_change_taken_as_resolved": "0.65 eV"}, "hole barrier": {"bar": "missed, with an error in a change of substrate of 0.80 eV, against a bar of 0.40 and 1.71 for predicting no change", "least_change_taken_as_resolved": "0.8 eV"}}, "failed": {"a barrier's change between two metals on one substrate": "an error of 0.44 eV, against a bar of 0.40 and 0.38 for predicting no change", "work of separation": "an error in a change of 1.04 J/m², against a bar of 0.45 and 0.54 for predicting no change"}}, "warnings": ["Nothing tests whether the two crystals would react, or whether this interface could be grown. Other faces, endings or oxygen contents can give very different values."], "caution": "Some of these results are doubtful; see the notes after them.", "substrate": {"formula": "CaZnF4", "space_group": "I4_1/a", "lattice_lengths_A": [5.239, 5.239, 10.921], "face": "(101)", "cells_in_the_ending": 1, "outer_planes_before_relaxing": "F, Zn at 0.4 Å, F at 0.9 Å, F at 1.2 Å", "hse06_gap_eV": 7.82, "spin_orbit_coupling_included": true, "bare_ionisation_energy_eV": 10.14, "bare_electron_affinity_eV": 2.31}, "film": {"formula": "Bi", "space_group": "R-3m", "lattice_lengths_A": [4.524, 4.524, 12.052], "face": "(01-12)", "cells_in_the_ending": 1, "outer_planes_before_relaxing": "Bi₂, Bi₂ at 3.4 Å", "bare_work_function_eV": 3.96}, "fit": "3 cells of Bi(01-12) on 2 of CaZnF₄(101), with [2-201] along [11-1], in 63.5 Å² and 120 atoms; the film is strained by +0.8% and −3.2% in the plane and +0.6% along its normal", "values": {"electron_barrier_eV": 2.6, "hole_barrier_eV": 5.22, "work_of_separation_J_per_m2": 0.38, "shortest_distance_across_A": 2.63, "interface_dipole_eV": -0.96}, "standard_errors": {}, "definitions": {"electron_barrier_eV": "The substrate's conduction edge less the Fermi level.", "hole_barrier_eV": "The Fermi level less the substrate's valence edge.", "work_of_separation_J_per_m2": "The energy to part the interface into two relaxed slabs, with the film still strained.", "shortest_distance_across_A": "The shortest distance between an atom of the substrate and one of the film.", "interface_dipole_eV": "How far joining raises the film's levels against the substrate's, from where a common vacuum level puts them."}, "search": ["the learned potential PET-MAD, with D3's dispersion, relaxed 32 placings of 2 pairs of endings, and has a work of separation of 0.48 J/m² for this one", "CaZnF₄ ends, before relaxing and in one cell of its face, in F, Zn at 0.4 Å, F at 0.9 Å, F at 1.2 Å", "Bi ends, before relaxing and in one cell of its face, in Bi₂, Bi₂ at 3.4 Å"], "other_endings": ["in the same DFT with CaZnF₄ ending in CaF, F at 0.5 Å, F at 0.8 Å, Zn at 1.3 Å, which ranks 0.09 J/m² behind: electron barrier 2.84 eV, hole barrier 4.98 eV, dipole +0.40 eV and work of separation 0.36 J/m²"], "bonding": "shortest distance across 2.63 Å (Bi–F, the film's atom first); contacts within 1.17 times their covalent radii and 0.7 Å of both atoms' shortest: Bi–Zn 3.2 per nm² at 2.95–2.96 Å", "structure": {"cell_A": [[-2.62, 6.056, 0.0], [-7.859, -6.056, 0.0], [0.0, 0.0, 44.8]], "symbols": "F Zn F F Ca F F Ca F F Zn F F Zn F F Ca F F Ca F F Zn F F Zn F F Ca F F Ca F F Zn F F Zn F F Ca F F Ca F F Zn F F Zn F F Ca F F Ca F F Zn F F Zn F F Ca F F Ca F F Zn F F Zn F F Ca F F Ca F F Zn F F Zn F F Ca F F Ca F F Zn F Bi Bi Bi Bi Bi Bi Bi Bi Bi Bi Bi Bi Bi Bi Bi Bi Bi Bi Bi Bi Bi Bi Bi Bi", "substrate_atoms": 96, "positions_from_the_learned_potential_A": [[-4.47, 0.3, 7.23], [-8.06, -4.36, 8.03], [-1.55, 3.23, 8.08], [-6.94, -2.78, 8.29], [-8.37, -0.93, 8.63], [-1.79, 0.83, 8.76], [-4.39, 0.86, 9.79], [-2.86, 2.66, 9.88], [-6.73, -1.24, 10.45], [-9.31, -1.71, 10.67], [-0.27, 0.07, 11.21], [-1.46, 1.61, 11.42], [-3.99, 2.66, 11.87], [-7.95, -2.02, 12.12], [-4.28, 0.07, 12.7], [-6.9, -0.59, 13.02], [-2.62, 1.52, 13.41], [-9.21, -2.56, 13.53], [-6.51, -2.91, 14.48], [-2.62, 5.12, 14.6], [-0.95, 1.17, 14.99], [-3.57, 0.51, 15.31], [-7.86, -3.4, 15.78], [-9.21, -2.09, 16.21], [-6.51, -1.12, 16.53], [-2.62, 0.2, 16.96], [-6.9, -3.72, 17.42], [-1.66, 1.68, 17.74], [-2.62, 3.79, 18.14], [-9.21, -0.29, 18.25], [-6.51, -0.65, 19.21], [-7.86, -4.73, 19.32], [-8.81, -2.62, 19.72], [-3.57, 2.78, 20.03], [-7.83, -1.14, 20.51], [-3.91, 0.17, 20.92], [-1.18, 1.23, 21.34], [-2.44, 2.69, 21.55], [-6.61, -1.47, 22.05], [-9.22, -2.0, 22.39], [-5.09, 0.12, 22.89], [-3.58, 1.95, 23.0], [-0.91, 1.94, 24.04], [-7.52, -2.31, 23.98], [-8.91, -0.44, 24.54], [-6.42, -0.51, 24.68], [-2.5, 1.13, 24.78], [-3.47, 2.62, 25.51], [-9.7, 0.3, 7.23], [-5.44, 1.7, 8.03], [-4.17, -2.82, 8.08], [-4.32, 3.27, 8.29], [-3.13, -0.93, 8.63], [-7.03, 0.83, 8.76], [-7.01, -5.19, 9.79], [-5.48, -3.4, 9.88], [-4.11, 4.82, 10.45], [-4.07, -1.71, 10.67], [-5.51, 0.07, 11.21], [-6.7, 1.61, 11.42], [-6.61, -3.4, 11.87], [-2.71, -2.02, 12.12], [-9.52, 0.07, 12.7], [-1.66, -0.59, 13.02], [-7.86, 1.52, 13.41], [-3.97, -2.56, 13.53], [-3.89, 3.14, 14.48], [-5.24, -0.94, 14.6], [-6.19, 1.17, 14.99], [-8.81, 0.51, 15.31], [-5.24, 2.66, 15.78], [-3.97, -2.09, 16.21], [-3.89, 4.94, 16.53], [-7.86, 0.2, 16.96], [-4.28, 2.34, 17.42], [-6.9, 1.68, 17.74], [-5.24, -2.27, 18.14], [-3.97, -0.29, 18.25], [-1.27, -0.65, 19.21], [-5.24, 1.33, 19.32], [-3.57, -2.62, 19.72], [-6.19, -3.28, 20.03], [-2.58, -1.15, 20.52], [-9.15, 0.19, 20.91], [-6.4, 1.25, 21.37], [-5.04, -3.34, 21.54], [-4.01, 4.58, 22.07], [-3.99, -2.01, 22.45], [-7.73, -5.95, 22.86], [-6.17, -4.12, 22.99], [-6.12, 1.94, 24.17], [-4.89, 3.76, 24.04], [-3.66, -0.39, 24.58], [-1.17, -0.47, 24.72], [-7.75, 1.09, 24.73], [-6.16, -3.5, 25.49], [-5.94, -3.4, 37.57], [-7.55, -0.16, 37.44], [-7.33, -0.32, 34.38], [-6.28, -3.17, 34.47], [-4.3, 0.64, 30.97], [-7.63, -0.17, 30.89], [-7.33, -0.35, 27.85], [-6.29, -3.18, 28.08], [-4.2, 0.64, 37.57], [-3.18, -2.18, 37.44], [-5.58, 3.72, 34.38], [-4.53, 0.87, 34.47], [-2.54, 4.66, 30.93], [-3.26, -2.2, 30.89], [-5.6, 3.65, 27.85], [-4.56, 0.84, 27.94], [-2.45, 4.68, 37.57], [-1.44, 1.86, 37.44], [-1.22, 1.7, 34.38], [-2.78, 4.91, 34.47], [-6.05, -3.38, 31.12], [-1.49, 1.81, 30.87], [-1.16, 1.6, 27.84], [-2.8, 4.82, 27.9]], "relaxed_positions_A": [[-4.47, 0.3, 7.23], [-8.06, -4.36, 8.03], [-1.55, 3.23, 8.08], [-6.94, -2.78, 8.29], [-8.37, -0.93, 8.63], [-1.79, 0.83, 8.76], [-4.39, 0.86, 9.79], [-2.86, 2.66, 9.88], [-6.73, -1.24, 10.45], [-9.31, -1.71, 10.67], [-0.27, 0.07, 11.21], [-1.46, 1.61, 11.42], [-3.99, 2.66, 11.87], [-7.95, -2.02, 12.12], [-4.28, 0.07, 12.7], [-6.9, -0.59, 13.02], [-2.62, 1.52, 13.41], [-9.21, -2.56, 13.53], [-6.51, -2.91, 14.48], [-2.62, 5.12, 14.6], [-0.95, 1.17, 14.99], [-3.57, 0.51, 15.31], [-7.86, -3.4, 15.78], [-9.21, -2.09, 16.21], [-6.51, -1.12, 16.53], [-2.62, 0.2, 16.96], [-6.9, -3.72, 17.42], [-1.66, 1.68, 17.74], [-2.62, 3.79, 18.14], [-9.21, -0.29, 18.25], [-6.51, -0.65, 19.21], [-7.86, -4.73, 19.32], [-8.81, -2.62, 19.72], [-3.57, 2.78, 20.03], [-7.82, -1.16, 20.55], [-3.92, 0.16, 20.89], [-1.2, 1.2, 21.29], [-2.45, 2.65, 21.59], [-6.58, -1.47, 22.05], [-9.19, -2.03, 22.33], [-5.07, 0.12, 22.89], [-3.74, 2.02, 22.89], [-1.01, 1.88, 23.97], [-7.5, -2.41, 23.96], [-8.81, -0.5, 24.45], [-6.28, -0.67, 24.69], [-2.34, 1.0, 25.08], [-3.57, 2.45, 25.46], [-9.7, 0.3, 7.23], [-5.44, 1.7, 8.03], [-4.17, -2.82, 8.08], [-4.32, 3.27, 8.29], [-3.13, -0.93, 8.63], [-7.03, 0.83, 8.76], [-7.01, -5.19, 9.79], [-5.48, -3.4, 9.88], [-4.11, 4.82, 10.45], [-4.07, -1.71, 10.67], [-5.51, 0.07, 11.21], [-6.7, 1.61, 11.42], [-6.61, -3.4, 11.87], [-2.71, -2.02, 12.12], [-9.52, 0.07, 12.7], [-1.66, -0.59, 13.02], [-7.86, 1.52, 13.41], [-3.97, -2.56, 13.53], [-3.89, 3.14, 14.48], [-5.24, -0.94, 14.6], [-6.19, 1.17, 14.99], [-8.81, 0.51, 15.31], [-5.24, 2.66, 15.78], [-3.97, -2.09, 16.21], [-3.89, 4.94, 16.53], [-7.86, 0.2, 16.96], [-4.28, 2.34, 17.42], [-6.9, 1.68, 17.74], [-5.24, -2.27, 18.14], [-3.97, -0.29, 18.25], [-1.27, -0.65, 19.21], [-5.24, 1.33, 19.32], [-3.57, -2.62, 19.72], [-6.19, -3.28, 20.03], [-2.56, -1.17, 20.56], [-9.16, 0.17, 20.88], [-6.41, 1.23, 21.33], [-5.06, -3.38, 21.58], [-3.99, 4.6, 22.09], [-3.96, -2.03, 22.41], [-7.7, -5.95, 22.87], [-6.31, -4.08, 22.89], [-6.23, 1.86, 24.13], [-4.9, 3.68, 24.03], [-3.56, -0.4, 24.51], [-1.05, -0.6, 24.76], [-7.6, 0.88, 25.07], [-6.17, -3.68, 25.45], [-6.23, -3.26, 37.5], [-7.83, -0.02, 37.37], [-7.61, -0.18, 34.32], [-6.56, -3.03, 34.4], [-4.52, 0.77, 31.04], [-7.85, 0.02, 30.9], [-7.48, -0.26, 27.79], [-6.42, -3.08, 28.0], [-4.48, 0.78, 37.5], [-3.47, -2.04, 37.37], [-5.87, 3.86, 34.32], [-4.81, 1.01, 34.4], [-2.76, 4.78, 31.0], [-3.46, -2.05, 30.83], [-5.78, 3.79, 27.74], [-4.71, 1.01, 27.97], [-2.74, 4.82, 37.5], [-1.72, 2.0, 37.37], [-1.5, 1.84, 34.32], [-3.07, 5.05, 34.4], [-6.28, -3.22, 31.1], [-1.7, 1.95, 30.89], [-1.31, 1.68, 27.77], [-2.93, 4.92, 27.91]], "largest_force_eV_per_A": 0.06}, "notes_on_the_results": {"known_limit": "So thin a slab of Bi(01-12) tends to pair its four planes into two bilayers, and then lacks the bulk's interior. Against measurements of liquid metals on crystals with a gap, this method's works of separation did worse than predicting no change. They are those of ideal, clean faces, and can be many times the measured ones, above all on diamond, SiC and nitrides. Where a line on other endings gives only their values, their warnings weren't printed. Such an ending may have a field, charge in its bands, next to no gap or rearranged atoms, as about half of those in a test of junctions did. Our DFT code often warns that a k-mesh, which is shifted off Γ, lacks the crystal's symmetry. For 107 bulk crystals with that warning, the HSE06 gaps were within 0.1 eV of VASP's. Its effect on the slabs is untested."}, "run_times": ["structure search with the learned potential PET-MAD and D3 (120 atoms): 558 s on 16 vCPUs (AMD EPYC).", "r²SCAN+rVV10 potentials and edges of a bulk crystal in our DFT code (12 atoms): 9 s on 16 vCPUs (AMD EPYC).", "HSE06 band edges of a bulk crystal in our DFT code (12 atoms): 11 s on 16 vCPUs (AMD EPYC).", "r²SCAN+rVV10 relaxation of a slab in our DFT code, 5 runs (24 to 120 atoms): 34 to 410 s each on 16 vCPUs (AMD EPYC, Intel Xeon).", "r²SCAN+rVV10 single point of a slab in our DFT code, 5 runs (24 to 120 atoms): 27 to 320 s each on 16 vCPUs (AMD EPYC, Intel Xeon)."]}